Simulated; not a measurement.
{"material": "Pm-3m CsPbCl₃(100) on P4/nmm CaHI(001)", "family": "junctions of semiconductors and insulators", "design": {"substrate": "CaHI", "film": "CsPbCl3", "fit": 1}, "method": "One abrupt interface between two stoichiometric slabs in vacuum, at 0 K, with the film strained to the substrate. Indices are on the axes of each space group's standard setting. Each crystal was relaxed beforehand in r²SCAN+rVV10 in VASP. The learned potential PET-MAD ranked its faces and endings, and with D3 chose the arrangement, and but for magnetic metals and some other magnets set the film's thinning and inner displacements and each slab's far face, which DFT holds as they are. r²SCAN+rVV10 in our DFT code (PAW, 480 eV, dipole correction) relaxed up to 6 Å on each side of the interface, and the same atoms of each slab alone, for up to three pairs of endings. The values are those of the pair with the highest work of separation less the cost of its two cuts, which is the potential's less what the bare slabs gain in DFT. Band edges are those of the unstrained bulk crystals in HSE06, plus any spin–orbit shift, lined up by the atoms' potentials in each slab's middle, and followed to the interface along any field there. The spin–orbit shifts of CsPbCl₃ are HSE06's own, on that build. They're how far the whole zone's edges move, against the mean potential, when the coupling is turned on. The spin–orbit shifts of CaHI are from r²SCAN in VASP.", "check_against_measurements": {"summary": "The valence offsets were compared with published measurements on 103 pairs, whatever face was measured, and the conduction offsets on 40, many of them derived from measured gaps. They were 0.91 and 0.93 eV off (root mean square). Half of the valence offsets were within 0.38 eV, but 19 missed by over 1 eV, and the worst by 3.9 eV. Sorted afterwards, those with a face that is said to be made neutral by a partly filled plane, or with a warning of a field, did no better than predicting no change, and those with a gap of over 6 eV were about 1.2 eV off. The work and the dipole are unchecked. About a fifth of the library was added after this comparison: most of its magnets, ordered alloys and semimetals, every crystal of over 24 atoms, and those with Pr, Nd or a noble gas.", "properties": {"valence offset": {"bar": "missed, with a mean error in a change of 0.92 eV, against a bar of 0.35 and 1.76 for predicting no change", "least_change_taken_as_resolved": "0.95 eV"}, "conduction offset": {"bar": "missed, with a mean error in a change of 0.70 eV, against a bar of 0.35 and 1.42 for predicting no change", "least_change_taken_as_resolved": "0.95 eV"}}}, "warnings": ["Nothing tests how far the two crystals would react in time, or whether this interface could be grown. Other faces, endings or oxygen contents can give very different values."], "caution": "Some of these results are doubtful; see the notes after them.", "substrate": {"formula": "CaHI", "space_group": "P4/nmm", "lattice_lengths_A": [4.012, 4.012, 8.758], "face": "(001)", "cells_in_the_ending": 1, "outer_planes_before_relaxing": "I, Ca at 1.6 Å, H₂ at 2.8 Å", "on_the_relaxed_bare_face": "each element's outermost atom lies at a depth of 0.0 Å for I, 1.6 Å for Ca and 2.8 Å for H", "hse06_gap_eV": 3.91, "r2scan_rvv10_gap_without_spin_orbit_coupling_eV": 3.6, "spin_orbit_coupling_included": true, "bare_ionisation_energy_eV": 6.6, "bare_electron_affinity_eV": 2.69}, "film": {"formula": "CsPbCl3", "space_group": "Pm-3m", "lattice_lengths_A": [5.625, 5.625, 5.625], "face": "(100)", "cells_in_the_ending": 1, "outer_planes_before_relaxing": "CsCl, PbCl₂ at 2.8 Å", "on_the_relaxed_bare_face": "each element's outermost atom lies at a depth of 0.0 Å for Cl, 0.6 Å for Cs and 2.8 Å for Pb", "note": "The lattice lengths are the unstrained crystal's, and the bare levels the strained film's.", "hse06_gap_eV": 1.34, "r2scan_rvv10_gap_without_spin_orbit_coupling_eV": 2.31, "spin_orbit_coupling_included": true, "bare_ionisation_energy_eV": 4.59, "bare_electron_affinity_eV": 3.25}, "fit": "1 cell of CsPbCl₃(100) on 2 of CaHI(001), with [001] along [110], in 32.2 Å² and 56 atoms; the film is strained by +0.9% and +0.9% in the plane and −0.1% along its normal", "values": {"valence_offset_eV": 1.62, "conduction_offset_eV": -0.95, "work_of_separation_J_per_m2": 0.22, "shortest_distance_across_A": 3.86, "interface_dipole_eV": -0.39, "alignment": "straddling (type I), with the lower conduction edge in CsPbCl₃ and the higher valence edge in CsPbCl₃"}, "standard_errors": {"work_of_separation_J_per_m2": 0.01, "valence_offset_eV": 0.07, "conduction_offset_eV": 0.07, "interface_dipole_eV": 0.24, "shortest_distance_across_A": 0.03}, "definitions": {"valence_offset_eV": "The film's valence edge less the substrate's.", "conduction_offset_eV": "The film's conduction edge less the substrate's.", "work_of_separation_J_per_m2": "The energy to part the interface into two relaxed slabs, with the film still strained.", "shortest_distance_across_A": "The shortest distance between an atom of the substrate and one of the film.", "interface_dipole_eV": "How far joining raises the film's levels against the substrate's, from where a common vacuum level puts them.", "standard_errors": "Rough allowances for tied endings, a field in a slab, charge in r²SCAN's bands or a semimetal's gap on the k-mesh. They aren't statistical, and leave out the method's own error."}, "search": ["the learned potential PET-MAD, with D3's dispersion, relaxed 32 placings of 2 pairs of endings, and has a work of separation of 0.23 J/m² for this one", "CaHI ends, before relaxing and in one cell of its face, in I, Ca at 1.6 Å, H₂ at 2.8 Å", "CsPbCl₃ ends, before relaxing and in one cell of its face, in CsCl, PbCl₂ at 2.8 Å"], "other_endings": ["in the same DFT with CsPbCl₃ ending in PbCl₂, CsCl at 2.8 Å, which ranks 0.02 J/m² behind: valence offset +1.76 eV, conduction offset −0.82 eV, dipole +0.08 eV and work of separation 0.20 J/m², with a bare ionisation energy of 4.93 eV for CsPbCl₃ and Pb–I nearest across (its joined cell's furthest atom, of Cl, moved 0.45 Å; less sure, for a field in a slab)", "another pair of endings ties with the first, in this ranking or in the potential's alone, so its values could have come first"], "bonding": "shortest distance across 3.86 Å (Cl–I, the film's atom first); contacts within 1.17 times their covalent radii and 0.7 Å of both atoms' shortest: Cs–I 12.4 per nm² at 4.23–4.33 Å, Cs–Ca 3.1 per nm² at 4.81 Å", "structure": {"cell_A": [[4.012, 4.012, 0.0], [-4.012, 4.012, 0.0], [0.0, 0.0, 60.48]], "symbols": "I Ca H H Ca I I Ca H H Ca I I Ca H H Ca I I Ca H H Ca I I Ca H H Ca I I Ca H H Ca I Pb Cl Cl Cs Cl Pb Cl Cl Cs Cl Pb Cl Cl Cs Cl Pb Cl Cl Cs Cl", "substrate_atoms": 36, "positions_from_the_learned_potential_A": [[-2.0, 4.01, 7.57], [0.0, 2.0, 9.16], [-4.01, 4.01, 10.38], [2.0, 2.01, 10.38], [-2.01, 4.01, 11.59], [0.0, 2.01, 13.16], [-2.01, 4.01, 16.35], [0.0, 2.01, 17.92], [0.0, 0.0, 19.13], [2.01, 2.01, 19.13], [-2.01, 4.01, 20.35], [0.0, 2.01, 21.92], [-2.01, 4.01, 25.1], [-0.0, 2.0, 26.66], [-4.01, 4.01, 27.87], [-2.01, 6.01, 27.87], [-2.01, 4.01, 29.11], [-0.0, 2.0, 30.64], [2.01, 4.01, 7.57], [0.0, 6.02, 9.16], [0.0, 4.01, 10.38], [2.0, 6.02, 10.38], [2.01, 4.01, 11.59], [0.0, 6.02, 13.16], [2.01, 4.01, 16.35], [0.0, 6.02, 17.92], [0.0, 4.01, 19.13], [-2.01, 2.01, 19.13], [2.01, 4.01, 20.35], [0.0, 6.02, 21.92], [2.01, 4.01, 25.1], [-0.0, 6.02, 26.66], [-0.01, 4.01, 27.87], [-2.01, 2.01, 27.87], [2.0, 4.01, 29.03], [0.0, 6.02, 30.64], [-2.0, 3.95, 52.91], [0.01, 1.93, 52.53], [0.01, 5.96, 52.52], [2.02, 3.94, 50.22], [-1.99, 3.95, 50.25], [-1.99, 3.96, 47.38], [0.01, 1.95, 47.38], [0.01, 5.96, 47.38], [2.02, 3.96, 44.57], [-1.99, 3.96, 44.57], [-1.99, 3.96, 41.76], [0.01, 1.95, 41.76], [0.01, 5.96, 41.76], [2.02, 3.96, 38.95], [-1.99, 3.96, 38.95], [-2.0, 3.96, 36.01], [-0.0, 1.94, 36.17], [0.01, 5.96, 36.17], [1.99, 3.91, 33.82], [-2.0, 4.03, 33.28]], "relaxed_positions_A": [[-2.0, 4.01, 7.57], [0.0, 2.0, 9.16], [-4.01, 4.01, 10.38], [2.0, 2.01, 10.38], [-2.01, 4.01, 11.59], [0.0, 2.01, 13.16], [-2.01, 4.01, 16.35], [0.0, 2.01, 17.92], [0.0, 0.0, 19.13], [2.01, 2.01, 19.13], [-2.01, 4.01, 20.35], [0.0, 2.01, 21.92], [-2.01, 4.01, 25.1], [-0.0, 2.01, 26.67], [-4.01, 4.01, 27.87], [-2.01, 6.01, 27.87], [-2.01, 4.01, 29.13], [-0.0, 2.0, 30.65], [2.01, 4.01, 7.57], [0.0, 6.02, 9.16], [0.0, 4.01, 10.38], [2.0, 6.02, 10.38], [2.01, 4.01, 11.59], [0.0, 6.02, 13.16], [2.01, 4.01, 16.35], [0.0, 6.02, 17.92], [0.0, 4.01, 19.13], [-2.01, 2.01, 19.13], [2.01, 4.01, 20.35], [0.0, 6.02, 21.92], [2.01, 4.01, 25.1], [0.0, 6.02, 26.67], [-0.0, 4.01, 27.87], [-2.01, 2.01, 27.87], [2.01, 4.01, 29.05], [0.0, 6.02, 30.65], [-2.0, 3.95, 52.88], [0.01, 1.93, 52.5], [0.0, 5.97, 52.5], [2.02, 3.95, 50.2], [-2.0, 3.95, 50.22], [-2.0, 3.96, 47.35], [0.01, 1.96, 47.35], [0.01, 5.97, 47.35], [2.01, 3.96, 44.54], [-2.0, 3.96, 44.54], [-2.0, 3.96, 41.73], [0.01, 1.96, 41.73], [0.01, 5.97, 41.73], [2.01, 3.96, 38.92], [-2.0, 3.96, 38.92], [-2.0, 3.96, 36.05], [-0.01, 1.94, 36.14], [0.01, 5.96, 36.14], [1.99, 3.91, 33.85], [-2.0, 4.02, 33.28]], "largest_force_eV_per_A": 0.073}, "notes_on_the_results": {"warnings": ["The slab of CsPbCl₃ carries a field, by which its levels are put 0.20 eV lower at the interface than in its middle. The values are less sure for that.", "The comparison with measurements had no search of the whole zone, and took every spin–orbit shift from r²SCAN, so it doesn't test how the edges of CsPbCl₃ are found here."]}, "run_times": ["structure search with the learned potential PET-MAD and D3 (56 atoms): 133 s on 16 vCPUs (AMD EPYC).", "r²SCAN+rVV10 potentials and edges of a bulk crystal in our DFT code, 2 runs (5 to 6 atoms): 4 to 5 s each on 16 vCPUs (AMD EPYC).", "HSE06 band edges of a bulk crystal in our DFT code, 2 runs (5 to 6 atoms): 9 to 10 s each on 16 vCPUs (AMD EPYC).", "r²SCAN+rVV10 relaxation of a slab in our DFT code, 5 runs (20 to 56 atoms): 45 to 118 s each on 16 vCPUs (AMD EPYC, Intel Xeon).", "r²SCAN+rVV10 single point of a slab in our DFT code, 5 runs (20 to 56 atoms): 19 to 82 s each on 16 vCPUs (AMD EPYC, Intel Xeon).", "HSE06 band edges of CaHI, at listed points and over the zone, in our DFT code (6 atoms): 13 s on 16 vCPUs (AMD EPYC).", "HSE06 band edges of CsPbCl₃, at listed points and over the zone, in our DFT code (5 atoms): 10 s on 16 vCPUs (AMD EPYC).", "HSE06 band edges of CsPbCl₃ over the zone, without and with spin–orbit coupling, each started from r²SCAN, in our DFT code (5 atoms): 109 s on 16 vCPUs (Intel Xeon)."]}